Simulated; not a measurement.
{"formula": "Gd2SnAt2", "space_group": "P-3m1", "property": "effective masses", "method": {"name": "r²SCAN+rVV10 without spin–orbit coupling or phonons, as the bare bands' conductivity masses, averaged over each edge's carriers at 300 K", "program": "The DFT code and BoltzTraP2 26.3.1", "known_error": "We have no test on magnets, whose masses depend strongly on the functional."}, "notes": ["A carrier's mass is the harmonic mean over directions.", "The distance to the next band is the least at one k-point, among the states within 0.1 eV of the edge.", "The masses are averaged over magnetic domains.", "The moments are held in their order, which a real crystal may have lost at 300 K. Another order, even of nearly the same energy, can halve or double a heavy mass.", "The remaining notes are on the crystal's structure and ground state.", "Nearly all the compounds of At from which the hull is built are copies of like elements' compounds, so a missing competing phase is likelier than usual.", "Spin–orbit coupling, left out unless a result names it, is strong in At. In our r²SCAN tests it raised four astatides' formation energies by 0.2 eV per At atom, lowered KAtF₄'s by as much, and narrowed the astatides' gaps by up to 0.9 eV.", "With spin–orbit coupling a gap in r²SCAN+rVV10 is usually too narrow, so it needn't be nearer the real one than the gap without.", "r²SCAN+rVV10 can choose the wrong magnetic order, or give one to a crystal that really has none."], "caution": "Some of these results are doubtful; see the notes after them.", "structure": {"cell": {"a": 4.437, "c": 10.978}, "sites": [["Gd", "2d", "1/3", "2/3", 0.1544], ["Sn", "1a", 0, 0, 0], ["At", "2d", "1/3", "2/3", 0.6587]], "relaxed_in": "r²SCAN+rVV10", "starting_structure": "a guess, made by putting other elements into another crystal's structure, with its cell estimated from like compounds, by learned potentials and a fit to DFT's volumes"}, "values": {"electron_mass_mₑ": 0.39, "electron_masses_by_direction_mₑ": {"in the ab plane": 0.29, "along c": 1.2}, "electron_density_of_states_mass_mₑ": 1.1, "effective_density_of_conduction_states_at_300_K_per_cm3": 2.9e+19, "distance_to_the_next_conduction_band_of_its_spin_eV": 0.0, "hole_mass_mₑ": 0.99, "hole_masses_by_direction_mₑ": {"in the ab plane": 0.69, "along c": 8.4}, "hole_density_of_states_mass_mₑ": 1.5, "effective_density_of_valence_states_at_300_K_per_cm3": 4.6e+19, "distance_to_the_next_valence_band_of_its_spin_eV": 0.0}, "ground_state": {"method": "r²SCAN+rVV10", "program": "dft", "energy_above_hull_meV_per_atom": 0, "magnetic_order": "antiferromagnetic"}, "notes_on_the_results": {"notes": ["Spin–orbit coupling, which is left out, takes much of r²SCAN+rVV10's gap, so the real masses may be far from these, and even several times lighter.", "HSE06 puts a band edge in another valley, so the masses may differ from these.", "The magnetic cell is twice as large as the crystal's primitive cell. That folds the bands, so the next band can be the same one, brought from another wavevector.", "The remaining notes are on the crystal's structure and ground state.", "In r²SCAN+rVV10, a gap as narrow as this crystal's is often half the real one, or less."]}, "run_times": {"this_property": ["r²SCAN+rVV10 single point with band energies, 7 runs (10 atoms, 288 k-points, spin-polarised): from 1.7 min (bands at 1 k-point) to 5.1 min (bands at 320 k-points) on 16 vCPUs (Intel Xeon), summing to 23 min.", "BoltzTraP2, band interpolation and Boltzmann transport (10 atoms, 10 bands, 774 irreducible k-points): 20 s on 4 vCPUs (AMD EPYC).", "Together these used 6.0 vCPU-hours."]}}